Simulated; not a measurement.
{"material": "P4₂/mnm TiO₂(110) on I4₁/amd HfSiO₄(100)", "family": "junctions of semiconductors and insulators", "design": {"substrate": "HfSiO4", "film": "TiO2", "fit": 1}, "method": "One abrupt interface between two stoichiometric slabs in vacuum, at 0 K, with the film strained to the substrate. Indices are on the axes of each space group's standard setting. Each crystal was relaxed beforehand in r²SCAN+rVV10 in VASP. The learned potential PET-MAD ranked its faces and endings, and with D3 chose the arrangement, and but for magnetic metals and some other magnets set the film's thinning and inner displacements and each slab's far face, which DFT holds as they are. r²SCAN+rVV10 in our DFT code (PAW, 480 eV, dipole correction) relaxed up to 6 Å on each side of the interface, and the same atoms of each slab alone, for up to three pairs of endings. The values are those of the pair with the highest work of separation less the cost of its two cuts, which is the potential's less what the bare slabs gain in DFT. Band edges are those of the unstrained bulk crystals in HSE06, plus any spin–orbit shift from r²SCAN in VASP, lined up by the atoms' potentials in each slab's middle, and followed to the interface along any field there.", "check_against_measurements": {"summary": "The valence offsets were compared with published measurements on 103 pairs, whatever face was measured, and the conduction offsets on 40, many of them derived from measured gaps. They were 0.91 and 0.93 eV off (root mean square). Half of the valence offsets were within 0.38 eV, but 19 missed by over 1 eV, and the worst by 3.9 eV. Sorted afterwards, those with a face that is said to be made neutral by a partly filled plane, or with a warning of a field, did no better than predicting no change, and those with a gap of over 6 eV were about 1.2 eV off. The work and the dipole are unchecked. About a fifth of the library was added after this comparison: most of its magnets, ordered alloys and semimetals, every crystal of over 24 atoms, and those with Pr, Nd or a noble gas.", "properties": {"valence offset": {"bar": "missed, with a mean error in a change of 0.92 eV, against a bar of 0.35 and 1.76 for predicting no change", "least_change_taken_as_resolved": "0.95 eV"}, "conduction offset": {"bar": "missed, with a mean error in a change of 0.70 eV, against a bar of 0.35 and 1.42 for predicting no change", "least_change_taken_as_resolved": "0.95 eV"}}}, "warnings": ["Nothing tests how far the two crystals would react in time, or whether this interface could be grown. Other faces, endings or oxygen contents can give very different values."], "substrate": {"formula": "HfSiO4", "space_group": "I4_1/amd", "lattice_lengths_A": [6.557, 6.557, 5.963], "face": "(100)", "cells_in_the_ending": 1, "outer_planes_before_relaxing": "O₂, Hf₂Si₂O₄ at 1.2 Å, O₂ at 2.4 Å", "on_the_relaxed_bare_face": "each element's outermost atom lies at a depth of 0.0 Å for O, 1.1 Å for Si and 1.2 Å for Hf", "hse06_gap_eV": 7.29, "r2scan_rvv10_gap_without_spin_orbit_coupling_eV": 6.06, "spin_orbit_coupling_included": true, "bare_ionisation_energy_eV": 9.15, "bare_electron_affinity_eV": 1.86}, "film": {"formula": "TiO2", "space_group": "P4_2/mnm", "lattice_lengths_A": [4.587, 4.587, 2.957], "face": "(110)", "cells_in_the_ending": 1, "outer_planes_before_relaxing": "O, Ti₂O₂ at 1.3 Å, O at 2.5 Å", "on_the_relaxed_bare_face": "each element's outermost atom lies at a depth of 0.0 Å for O and 1.1 Å for Ti", "note": "The lattice lengths are the unstrained crystal's, and the bare levels the strained film's.", "hse06_gap_eV": 3.37, "r2scan_rvv10_gap_without_spin_orbit_coupling_eV": 2.21, "spin_orbit_coupling_included": false, "bare_ionisation_energy_eV": 8.04, "bare_electron_affinity_eV": 4.67}, "fit": "2 cells of TiO₂(110) on 1 of HfSiO₄(100), with [001] along [001], in 39.1 Å² and 144 atoms; the film is strained by +1.1% and +0.8% in the plane and −0.1% along its normal", "values": {"valence_offset_eV": 1.6, "conduction_offset_eV": -2.32, "work_of_separation_J_per_m2": 0.77, "shortest_distance_across_A": 2.08, "interface_dipole_eV": 0.48, "alignment": "straddling (type I), with the lower conduction edge in TiO₂ and the higher valence edge in TiO₂"}, "standard_errors": {}, "definitions": {"valence_offset_eV": "The film's valence edge less the substrate's.", "conduction_offset_eV": "The film's conduction edge less the substrate's.", "work_of_separation_J_per_m2": "The energy to part the interface into two relaxed slabs, with the film still strained.", "shortest_distance_across_A": "The shortest distance between an atom of the substrate and one of the film.", "interface_dipole_eV": "How far joining raises the film's levels against the substrate's, from where a common vacuum level puts them."}, "search": ["the learned potential PET-MAD, with D3's dispersion, relaxed 32 placings, and has a work of separation of 0.83 J/m² for this one", "HfSiO₄ ends, before relaxing and in one cell of its face, in O₂, Hf₂Si₂O₄ at 1.2 Å, O₂ at 2.4 Å", "TiO₂ ends, before relaxing and in one cell of its face, in O, Ti₂O₂ at 1.3 Å, O at 2.5 Å"], "other_endings": [], "bonding": "shortest distance across 2.08 Å (O–Hf, the film's atom first); contacts within 1.17 times their covalent radii and 0.7 Å of both atoms' shortest: O–Hf 2.6 per nm² at 2.08 Å, Ti–O 5.1 per nm² at 2.08–2.10 Å", "structure": {"cell_A": [[5.963, 0.0, 0.0], [0.0, 6.557, 0.0], [0.0, 0.0, 51.84]], "symbols": "O O Hf Hf Si Si O O O O O O O O Hf Hf Si Si O O O O O O O O Hf Hf Si Si O O O O O O O O Hf Hf Si Si O O O O O O O O Hf Hf Si Si O O O O O O O O Hf Hf Si Si O O O O O O O Ti Ti O O O O Ti Ti O O O O Ti Ti O O O O Ti Ti O O O O Ti Ti O O O O Ti Ti O O O O Ti Ti O O O O Ti Ti O O O O Ti Ti O O O O Ti Ti O O O O Ti Ti O O O O Ti Ti O O O", "substrate_atoms": 72, "positions_from_the_learned_potential_A": [[4.72, 3.28, 6.68], [5.71, 0.0, 6.68], [1.42, 6.56, 7.92], [3.05, 3.28, 7.92], [5.93, 3.28, 7.74], [4.51, 6.55, 7.74], [1.11, 2.09, 7.74], [3.36, 1.18, 7.74], [1.11, 4.46, 7.74], [3.36, 5.37, 7.74], [5.49, 6.56, 9.09], [4.95, 3.28, 9.09], [1.88, 6.56, 9.94], [2.59, 3.28, 9.94], [4.49, 3.28, 11.14], [5.94, 6.56, 11.14], [2.97, 6.56, 11.15], [1.5, 3.28, 11.15], [4.04, 5.34, 11.15], [0.43, 4.49, 11.15], [4.04, 1.21, 11.15], [0.43, 2.06, 11.15], [2.57, 3.28, 12.37], [1.9, 6.56, 12.37], [4.89, 3.28, 13.22], [5.55, 6.56, 13.22], [1.49, 6.56, 14.43], [2.98, 3.28, 14.43], [0.0, 3.28, 14.43], [4.47, 6.56, 14.43], [1.08, 2.07, 14.43], [3.4, 1.21, 14.43], [1.08, 4.49, 14.43], [3.4, 5.34, 14.43], [5.55, 0.0, 15.64], [4.89, 3.28, 15.64], [1.9, 6.56, 16.5], [2.57, 3.28, 16.5], [4.47, 3.28, 17.71], [0.0, 6.56, 17.71], [2.98, 6.56, 17.71], [1.49, 3.28, 17.71], [4.06, 5.34, 17.71], [0.41, 4.49, 17.71], [4.06, 1.21, 17.71], [0.41, 2.07, 17.71], [2.57, 3.28, 18.92], [1.9, 6.56, 18.92], [4.89, 3.28, 19.77], [5.55, 6.56, 19.77], [1.5, 0.0, 20.98], [2.97, 3.28, 21.0], [5.95, 3.28, 21.0], [4.46, 0.0, 20.97], [1.06, 2.06, 21.0], [3.39, 1.21, 20.99], [1.06, 4.5, 20.99], [3.39, 5.35, 20.98], [5.54, 0.01, 22.19], [4.86, 3.28, 22.21], [1.92, 6.54, 23.09], [2.52, 3.3, 23.03], [4.43, 3.31, 24.34], [5.93, 0.03, 24.18], [2.91, 0.01, 24.4], [1.46, 3.32, 24.26], [4.08, 5.43, 24.44], [0.34, 4.5, 24.26], [4.0, 1.22, 24.37], [0.4, 2.07, 24.25], [2.6, 3.5, 25.38], [1.7, 6.51, 25.51], [4.52, 6.36, 45.16], [4.51, 3.08, 43.73], [0.05, 6.36, 44.1], [0.04, 4.3, 44.04], [0.04, 1.85, 44.04], [4.51, 6.36, 42.63], [4.51, 3.08, 41.93], [4.53, 6.36, 40.78], [0.04, 3.08, 40.58], [0.03, 1.11, 40.68], [0.03, 5.05, 40.68], [4.51, 3.08, 39.41], [4.51, 6.36, 38.69], [4.51, 3.08, 37.43], [0.03, 6.36, 37.43], [0.04, 4.36, 37.43], [0.03, 1.81, 37.43], [4.51, 6.36, 36.17], [4.51, 3.08, 35.45], [4.51, 6.36, 34.19], [0.03, 3.08, 34.19], [0.04, 1.08, 34.19], [0.03, 5.08, 34.19], [4.51, 3.08, 32.93], [4.51, 6.36, 32.21], [4.43, 3.14, 30.93], [5.94, 6.46, 31.07], [0.03, 4.36, 30.96], [0.02, 1.78, 30.91], [4.5, 6.2, 29.77], [4.47, 3.11, 28.93], [4.51, 6.06, 27.98], [0.02, 3.09, 27.81], [5.78, 0.9, 27.75], [0.11, 5.03, 27.49], [4.72, 3.05, 26.38], [1.54, 6.36, 45.16], [1.53, 3.08, 43.73], [3.04, 6.36, 44.1], [3.02, 4.3, 44.04], [3.02, 1.85, 44.04], [1.53, 6.36, 42.63], [1.53, 3.08, 41.93], [1.55, 6.36, 40.78], [3.02, 3.08, 40.58], [3.02, 1.11, 40.68], [3.01, 5.05, 40.68], [1.53, 3.08, 39.41], [1.53, 6.36, 38.69], [1.53, 3.08, 37.43], [3.02, 6.36, 37.43], [3.02, 4.36, 37.43], [3.02, 1.81, 37.43], [1.53, 6.36, 36.17], [1.53, 3.08, 35.45], [1.53, 6.36, 34.19], [3.02, 3.08, 34.19], [3.02, 1.08, 34.19], [3.02, 5.08, 34.19], [1.53, 3.08, 32.93], [1.53, 6.36, 32.21], [1.47, 3.18, 30.88], [2.9, 6.45, 30.89], [3.01, 4.36, 30.99], [3.04, 1.79, 30.93], [1.57, 6.42, 29.61], [1.59, 3.21, 29.02], [1.54, 0.15, 27.57], [3.01, 3.08, 27.41], [3.25, 0.95, 27.66], [2.98, 5.02, 27.53], [1.42, 2.22, 26.88]], "relaxed_positions_A": [[4.72, 3.28, 6.68], [5.71, 0.0, 6.68], [1.42, 6.56, 7.92], [3.05, 3.28, 7.92], [5.93, 3.28, 7.74], [4.51, 6.55, 7.74], [1.11, 2.09, 7.74], [3.36, 1.18, 7.74], [1.11, 4.46, 7.74], [3.36, 5.37, 7.74], [5.49, 6.56, 9.09], [4.95, 3.28, 9.09], [1.88, 6.56, 9.94], [2.59, 3.28, 9.94], [4.49, 3.28, 11.14], [5.94, 6.56, 11.14], [2.97, 6.56, 11.15], [1.5, 3.28, 11.15], [4.04, 5.34, 11.15], [0.43, 4.49, 11.15], [4.04, 1.21, 11.15], [0.43, 2.06, 11.15], [2.57, 3.28, 12.37], [1.9, 6.56, 12.37], [4.89, 3.28, 13.22], [5.55, 6.56, 13.22], [1.49, 6.56, 14.43], [2.98, 3.28, 14.43], [0.0, 3.28, 14.43], [4.47, 6.56, 14.43], [1.08, 2.07, 14.43], [3.4, 1.21, 14.43], [1.08, 4.49, 14.43], [3.4, 5.34, 14.43], [5.55, 0.0, 15.64], [4.89, 3.28, 15.64], [1.9, 6.56, 16.5], [2.57, 3.28, 16.5], [4.47, 3.28, 17.71], [0.0, 6.56, 17.71], [2.98, 6.56, 17.71], [1.49, 3.28, 17.71], [4.06, 5.34, 17.71], [0.41, 4.49, 17.71], [4.06, 1.21, 17.71], [0.41, 2.07, 17.71], [2.57, 3.28, 18.92], [1.9, 6.56, 18.92], [4.89, 3.28, 19.77], [5.55, 6.56, 19.77], [1.51, -0.0, 20.99], [2.98, 3.28, 21.0], [5.95, 3.28, 21.0], [4.47, -0.0, 20.97], [1.06, 2.06, 20.99], [3.39, 1.21, 20.99], [1.06, 4.5, 20.99], [3.4, 5.35, 20.99], [5.54, 0.0, 22.2], [4.86, 3.28, 22.21], [1.92, 6.53, 23.09], [2.52, 3.29, 23.02], [4.43, 3.3, 24.34], [5.92, 0.02, 24.19], [2.9, 0.01, 24.4], [1.46, 3.31, 24.26], [4.08, 5.42, 24.44], [0.34, 4.5, 24.26], [4.0, 1.21, 24.38], [0.4, 2.07, 24.25], [2.61, 3.49, 25.38], [1.7, 6.51, 25.51], [4.52, 6.37, 45.14], [4.52, 3.09, 43.71], [0.06, 6.38, 44.09], [0.05, 4.32, 44.02], [0.04, 1.87, 44.03], [4.51, 6.37, 42.62], [4.51, 3.09, 41.92], [4.53, 6.37, 40.77], [0.04, 3.1, 40.56], [0.04, 1.13, 40.67], [0.04, 5.06, 40.67], [4.51, 3.09, 39.39], [4.51, 6.37, 38.68], [4.51, 3.09, 37.42], [0.04, 6.37, 37.42], [0.04, 4.37, 37.42], [0.04, 1.82, 37.41], [4.51, 6.37, 36.15], [4.51, 3.09, 35.44], [4.51, 6.37, 34.17], [0.04, 3.09, 34.17], [0.04, 1.09, 34.18], [0.04, 5.1, 34.17], [4.51, 3.09, 32.91], [4.51, 6.37, 32.19], [4.46, 3.15, 30.92], [5.97, 6.47, 31.03], [0.03, 4.37, 30.95], [0.03, 1.8, 30.9], [4.51, 6.23, 29.75], [4.46, 3.12, 28.93], [4.52, 6.07, 27.96], [0.02, 3.09, 27.81], [5.78, 0.91, 27.73], [0.11, 5.04, 27.49], [4.73, 3.07, 26.38], [1.54, 6.37, 45.14], [1.54, 3.09, 43.71], [3.04, 6.38, 44.09], [3.03, 4.32, 44.02], [3.03, 1.87, 44.03], [1.53, 6.37, 42.62], [1.53, 3.09, 41.92], [1.55, 6.37, 40.77], [3.02, 3.1, 40.56], [3.02, 1.13, 40.67], [3.02, 5.06, 40.67], [1.53, 3.09, 39.39], [1.53, 6.37, 38.68], [1.53, 3.09, 37.42], [3.02, 6.37, 37.42], [3.02, 4.37, 37.42], [3.02, 1.82, 37.41], [1.53, 6.37, 36.15], [1.53, 3.09, 35.44], [1.53, 6.37, 34.17], [3.02, 3.09, 34.17], [3.02, 1.09, 34.18], [3.02, 5.1, 34.17], [1.53, 3.09, 32.91], [1.53, 6.37, 32.19], [1.5, 3.19, 30.87], [2.93, 6.46, 30.91], [3.02, 4.38, 30.98], [3.04, 1.8, 30.93], [1.56, 6.44, 29.6], [1.59, 3.22, 29.01], [1.54, 0.16, 27.57], [3.0, 3.09, 27.4], [3.25, 0.96, 27.63], [2.98, 5.03, 27.53], [1.42, 2.23, 26.87]], "largest_force_eV_per_A": 0.073}, "run_times": ["structure search with the learned potential PET-MAD and D3 (144 atoms): 414 s on 16 vCPUs (AMD EPYC).", "r²SCAN+rVV10 potentials and edges of a bulk crystal in our DFT code, 2 runs (6 to 12 atoms): 4 to 7 s each on 16 vCPUs (AMD EPYC).", "HSE06 band edges of a bulk crystal in our DFT code, 2 runs (6 to 12 atoms): 6 to 29 s each on 16 vCPUs (AMD EPYC, Intel Xeon).", "r²SCAN+rVV10 relaxation of a slab in our DFT code, 3 runs (72 to 144 atoms): 54 to 765 s each on 16 vCPUs (AMD EPYC).", "r²SCAN+rVV10 single point of a slab in our DFT code, 3 runs (72 to 144 atoms): 44 to 152 s each on 16 vCPUs (AMD EPYC, Intel Xeon)."]}